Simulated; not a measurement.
{"series": "Ordered monolayers: R = 12,12,12-trifluorododecyl; R–PO(OH)₂ → RPO₃H* + H*", "what_changes": "the face", "about": "These values are gathered from the members' own records, and the series may have further members that aren't given here. A pair of members is compared in the methods that have both. The methods disagree on it if two put it in opposite orders, each by more than any stated margin, and it's otherwise too close to tell if one is within that margin. Signs are counted likewise. A percentage is null where the mean size is within the margin. Agreement between methods doesn't show that they're right.", "quantities": [{"quantity": "the energy of the equation, per molecule, in eV", "methods_and_checks": ["Plane-wave PAW DFT in VASP 6.6.1, at 0 K with no vibrations. rev-vdW-DF2 relaxed the structures, and r²SCAN+rVV10, optB88-vdW and BEEF-vdW are single points on those. Each member's value is that of its density nearest to close packing, of up to three, leaving out any so crowded that a sparser layer is over 0.1 eV lower per molecule and lower even per area, and if possible any with an unbound molecule. Its note gives that density, which also moves its values. These calculations missed our marks against measured monolayers, as their changes of work function are off by 69 to 87%, mostly too negative, and their energies are unchecked. A second, harder search of 55 random layers found a packing over 0.1 eV lower for 3 of them, by up to 0.3 eV (16%). It moved their changes of work function, which depend strongly on the packing, by about 0.14 eV (12%) on average, and by up to 1.6 eV."], "members": [{"member": "bare AlN(10-10)", "note": "At 4.32 molecules per nm². Protons moved as it relaxed. In each cell the molecules have given 4 to the face, where by the equation they give 2. The values are of the relaxed structure. The molecules have pulled 1 Al a cell out of the face, so they may go on to etch it.", "rev-vdW-DF2": -6.51, "r²SCAN+rVV10": -6.97, "optB88-vdW": -7.18, "BEEF-vdW": -6.03}, {"member": "bare Cu₂O(111)", "note": "At 3.23 molecules per nm². One of the face's Cu has moved by 1.3 Å under the layer, and the values include that change of the face.", "rev-vdW-DF2": -3.09, "r²SCAN+rVV10": -3.25, "optB88-vdW": -3.62, "BEEF-vdW": -2.83}, {"member": "bare GaN(10-10)", "note": "At 4.06 molecules per nm². Protons moved as it relaxed. In each cell the molecules have given 3 to the face, where by the equation they give 2. The values are of the relaxed structure.", "rev-vdW-DF2": -5.17, "r²SCAN+rVV10": -5.54, "optB88-vdW": -5.79, "BEEF-vdW": -4.71}, {"member": "bare anatase TiO₂(101)", "note": "At 3.88 molecules per nm². Protons moved as it relaxed. In each cell the molecules have given 2 to the face, where by the equation they give 3. The values are of the relaxed structure.", "rev-vdW-DF2": -3.01, "r²SCAN+rVV10": -3.23, "optB88-vdW": -3.61, "BEEF-vdW": -2.35}, {"member": "bare monoclinic WO₃(001)", "note": "At 3.69 molecules per nm². Protons moved as it relaxed. In each cell the molecules have given none to the face, where by the equation they give 2. The values are of the relaxed structure.", "rev-vdW-DF2": -2.88, "r²SCAN+rVV10": -3.05, "optB88-vdW": -3.47, "BEEF-vdW": -2.13}, {"member": "bare monoclinic ZrO₂(-111)", "note": "At 4.51 molecules per nm². A proton has passed between the cell's heads, which hold 0 and 2 acidic H, so the equation gives only their average form.", "rev-vdW-DF2": -3.32, "r²SCAN+rVV10": -3.65, "optB88-vdW": -3.88, "BEEF-vdW": -2.43}, {"member": "bare rutile SnO₂(110)", "note": "At 3.11 molecules per nm². A proton has passed between the cell's heads, which hold 0 and 2 acidic H, so the equation gives only their average form.", "rev-vdW-DF2": -4.2, "r²SCAN+rVV10": -4.68, "optB88-vdW": -4.77, "BEEF-vdW": -3.55}, {"member": "bare rutile TiO₂(110)", "note": "At 3.49 molecules per nm². Protons moved as it relaxed. In each cell the molecules have given 1 to the face, where by the equation they give 2. The values are of the relaxed structure.", "rev-vdW-DF2": -3.3, "r²SCAN+rVV10": -3.59, "optB88-vdW": -3.89, "BEEF-vdW": -2.56}, {"member": "bare wurtzite ZnO(10-10)", "note": "At 3.98 molecules per nm². Protons moved as it relaxed. In each cell the molecules have given 3 to the face, where by the equation they give 2. The values are of the relaxed structure.", "rev-vdW-DF2": -3.81, "r²SCAN+rVV10": -4.11, "optB88-vdW": -4.39, "BEEF-vdW": -3.31}, {"member": "bare α-Al₂O₃(0001)", "note": "At 3.83 molecules per nm². One of the face's Al has moved by 1.1 Å under the layer, and the values include that change of the face.", "rev-vdW-DF2": -4.4, "r²SCAN+rVV10": -4.63, "optB88-vdW": -5.0, "BEEF-vdW": -3.91}], "agreement": {"margin": 0.1, "all methods": {"on_each_member's_sign": {"agree": 10, "disagree": 0}, "on_each_pair's_order": {"agree": 39, "disagree": 2, "too_close_to_tell": 4}}, "r²SCAN+rVV10 against rev-vdW-DF2": {"on_each_member's_sign": {"agree": 10, "disagree": 0}, "on_each_pair's_order": {"agree": 42, "disagree": 0, "too_close_to_tell": 3}, "mean_difference": -0.301, "mean_absolute_difference_as_percent_of_the_mean_size": 7.6, "mean_absolute_difference_in_changes_between_members_as_percent_of_their_mean_size": 10.4}, "optB88-vdW against rev-vdW-DF2": {"on_each_member's_sign": {"agree": 10, "disagree": 0}, "on_each_pair's_order": {"agree": 43, "disagree": 0, "too_close_to_tell": 2}, "mean_difference": -0.591, "mean_absolute_difference_as_percent_of_the_mean_size": 14.9, "mean_absolute_difference_in_changes_between_members_as_percent_of_their_mean_size": 3.3}, "BEEF-vdW against rev-vdW-DF2": {"on_each_member's_sign": {"agree": 10, "disagree": 0}, "on_each_pair's_order": {"agree": 40, "disagree": 2, "too_close_to_tell": 3}, "mean_difference": 0.588, "mean_absolute_difference_as_percent_of_the_mean_size": 14.8, "mean_absolute_difference_in_changes_between_members_as_percent_of_their_mean_size": 16.8}}}, {"quantity": "the change of work function, in eV", "methods_and_checks": ["Plane-wave PAW DFT in VASP 6.6.1, at 0 K with no vibrations. rev-vdW-DF2 relaxed the structures, and r²SCAN+rVV10, optB88-vdW and BEEF-vdW are single points on those. Each member's value is that of its density nearest to close packing, of up to three, leaving out any so crowded that a sparser layer is over 0.1 eV lower per molecule and lower even per area, and if possible any with an unbound molecule. Its note gives that density, which also moves its values. These calculations missed our marks against measured monolayers, as their changes of work function are off by 69 to 87%, mostly too negative, and their energies are unchecked. A second, harder search of 55 random layers found a packing over 0.1 eV lower for 3 of them, by up to 0.3 eV (16%). It moved their changes of work function, which depend strongly on the packing, by about 0.14 eV (12%) on average, and by up to 1.6 eV."], "members": [{"member": "bare AlN(10-10)", "note": "At 4.32 molecules per nm². Protons moved as it relaxed. In each cell the molecules have given 4 to the face, where by the equation they give 2. The values are of the relaxed structure. The molecules have pulled 1 Al a cell out of the face, so they may go on to etch it.", "rev-vdW-DF2": 0.58, "r²SCAN+rVV10": 0.68, "optB88-vdW": 0.6, "BEEF-vdW": 0.77}, {"member": "bare Cu₂O(111)", "note": "At 3.23 molecules per nm². One of the face's Cu has moved by 1.3 Å under the layer, and the values include that change of the face.", "rev-vdW-DF2": 0.13, "r²SCAN+rVV10": 0.15, "optB88-vdW": 0.14, "BEEF-vdW": 0.27}, {"member": "bare GaN(10-10)", "note": "At 4.06 molecules per nm². Protons moved as it relaxed. In each cell the molecules have given 3 to the face, where by the equation they give 2. The values are of the relaxed structure.", "rev-vdW-DF2": 2.06, "r²SCAN+rVV10": 2.2, "optB88-vdW": 2.09, "BEEF-vdW": 2.26}, {"member": "bare anatase TiO₂(101)", "note": "At 3.88 molecules per nm². Protons moved as it relaxed. In each cell the molecules have given 2 to the face, where by the equation they give 3. The values are of the relaxed structure.", "rev-vdW-DF2": -0.43, "r²SCAN+rVV10": -0.39, "optB88-vdW": -0.43, "BEEF-vdW": -0.35}, {"member": "bare monoclinic WO₃(001)", "note": "At 3.69 molecules per nm². Protons moved as it relaxed. In each cell the molecules have given none to the face, where by the equation they give 2. The values are of the relaxed structure.", "rev-vdW-DF2": -0.74, "r²SCAN+rVV10": -0.74, "optB88-vdW": -0.75, "BEEF-vdW": -0.74}, {"member": "bare monoclinic ZrO₂(-111)", "note": "At 4.51 molecules per nm². A proton has passed between the cell's heads, which hold 0 and 2 acidic H, so the equation gives only their average form.", "rev-vdW-DF2": 0.78, "r²SCAN+rVV10": 0.87, "optB88-vdW": 0.8, "BEEF-vdW": 0.92}, {"member": "bare rutile SnO₂(110)", "note": "At 3.11 molecules per nm². A proton has passed between the cell's heads, which hold 0 and 2 acidic H, so the equation gives only their average form.", "rev-vdW-DF2": -0.76, "r²SCAN+rVV10": -0.79, "optB88-vdW": -0.76, "BEEF-vdW": -0.69}, {"member": "bare rutile TiO₂(110)", "note": "At 3.49 molecules per nm². Protons moved as it relaxed. In each cell the molecules have given 1 to the face, where by the equation they give 2. The values are of the relaxed structure.", "rev-vdW-DF2": -0.52, "r²SCAN+rVV10": -0.53, "optB88-vdW": -0.52, "BEEF-vdW": -0.46}, {"member": "bare wurtzite ZnO(10-10)", "note": "At 3.98 molecules per nm². Protons moved as it relaxed. In each cell the molecules have given 3 to the face, where by the equation they give 2. The values are of the relaxed structure.", "rev-vdW-DF2": 0.72, "r²SCAN+rVV10": 0.84, "optB88-vdW": 0.73, "BEEF-vdW": 0.89}, {"member": "bare α-Al₂O₃(0001)", "note": "At 3.83 molecules per nm². One of the face's Al has moved by 1.1 Å under the layer, and the values include that change of the face.", "rev-vdW-DF2": 0.53, "r²SCAN+rVV10": 0.61, "optB88-vdW": 0.54, "BEEF-vdW": 0.62}], "agreement": {"margin": 0.3, "all methods": {"on_each_member's_sign": {"agree": 9, "disagree": 0, "too_close_to_tell": 1}, "on_each_pair's_order": {"agree": 35, "disagree": 0, "too_close_to_tell": 10}}, "r²SCAN+rVV10 against rev-vdW-DF2": {"on_each_member's_sign": {"agree": 9, "disagree": 0, "too_close_to_tell": 1}, "on_each_pair's_order": {"agree": 35, "disagree": 0, "too_close_to_tell": 10}, "mean_difference": 0.055, "mean_absolute_difference_as_percent_of_the_mean_size": 8.7, "mean_absolute_difference_in_changes_between_members_as_percent_of_their_mean_size": 7.0}, "optB88-vdW against rev-vdW-DF2": {"on_each_member's_sign": {"agree": 9, "disagree": 0, "too_close_to_tell": 1}, "on_each_pair's_order": {"agree": 35, "disagree": 0, "too_close_to_tell": 10}, "mean_difference": 0.009, "mean_absolute_difference_as_percent_of_the_mean_size": 1.5, "mean_absolute_difference_in_changes_between_members_as_percent_of_their_mean_size": 1.4}, "BEEF-vdW against rev-vdW-DF2": {"on_each_member's_sign": {"agree": 9, "disagree": 0, "too_close_to_tell": 1}, "on_each_pair's_order": {"agree": 35, "disagree": 0, "too_close_to_tell": 10}, "mean_difference": 0.114, "mean_absolute_difference_as_percent_of_the_mean_size": 15.7, "mean_absolute_difference_in_changes_between_members_as_percent_of_their_mean_size": 7.5}}}]}